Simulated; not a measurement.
{"material": "amorphous Si₇₁Sc₂₉ oxynitride with 11% N", "family": "silicate, aluminate and oxynitride glasses", "design": {"Al": 0, "Mg": 0, "Sr": 0, "La": 0, "Y": 0, "Sc": 29, "Ta": 0, "Ti": 0, "nitrogen": 11}, "nominal_atomic_percent": {"Si": 25.74, "Sc": 10.51, "O": 56.73, "N": 7.01}, "method": "One small cell of this glass, which a learned potential quenched from the melt. r²SCAN in the DFT code relaxed the atoms without spin, in a cell whose volume the potential had set, and HSE06 was run on the result. A gap lies between a cell's highest filled and lowest empty levels at Γ, so tail and defect states count. The formation energy is from the elements' crystals and O₂ and N₂ molecules, with no correction. The quench is many orders of magnitude faster than any real melt's, and the glass has no hydrogen or pores, so a deposited film may be denser or lighter. This composition may crystallise, unmix or lose nitrogen when it is really melted.", "check_against_measurements": "None of these values has been checked against measurements.", "atoms_in_the_cell": {"N": 5, "O": 46, "Sc": 9, "Si": 20}, "shows_crystalline_order": false, "formation_energy_ev_per_atom": -2.916, "r2scan_gap_ev": 3.856, "hse06_gap_ev": 5.028, "relaxation": {"converged": true, "steps": 6, "energy_change_ev": -0.108, "largest_force_left_ev_per_angstrom": 0.061}, "structure_from_the_learned_potential": {"cubic_cell_side_angstrom": 10.263, "positions_angstrom": {"N": [[9.291, 5.407, 7.33], [4.897, 2.801, 2.878], [8.831, 10.168, 4.782], [0.599, 0.298, 2.73], [7.547, 7.26, 8.735]], "O": [[1.287, 1.232, 0.472], [7.555, 4.115, 5.664], [9.937, 7.929, 7.703], [2.243, 8.702, 7.569], [3.514, 7.863, 4.909], [2.127, 7.935, 2.694], [6.5, 6.743, 5.063], [7.465, 9.526, 2.447], [9.268, 2.115, 1.266], [5.453, 9.188, 6.724], [9.963, 6.227, 9.784], [6.076, 9.019, 0.059], [5.283, 4.455, 4.825], [6.016, 0.138, 4.305], [1.106, 3.018, 2.633], [6.644, 5.179, 10.068], [7.672, 6.861, 1.701], [9.3, 2.618, 7.239], [1.101, 8.735, 9.787], [5.049, 8.167, 2.475], [2.592, 2.047, 8.093], [0.135, 0.25, 7.963], [7.623, 1.871, 3.339], [3.86, 2.0, 5.631], [8.657, 8.879, 0.296], [5.493, 5.439, 2.176], [10.171, 4.19, 5.26], [6.109, 5.413, 7.342], [3.522, 8.654, 0.55], [1.878, 5.954, 8.276], [6.633, 2.091, 0.911], [4.47, 3.406, 7.8], [1.381, 6.303, 4.678], [7.45, 9.988, 8.332], [2.317, 4.079, 6.108], [9.638, 8.272, 2.825], [4.666, 0.449, 1.597], [2.278, 6.153, 0.433], [5.015, 0.875, 8.582], [4.156, 2.565, 0.146], [0.961, 8.882, 4.859], [3.262, 5.089, 3.157], [4.812, 6.818, 9.159], [7.795, 4.211, 2.009], [6.745, 1.321, 6.553], [0.969, 3.886, 9.682]], "Sc": [[3.56, 6.753, 1.891], [8.756, 0.723, 6.758], [0.687, 2.084, 9.003], [1.562, 4.232, 4.082], [3.02, 7.575, 9.034], [5.642, 2.123, 4.838], [5.365, 8.418, 4.844], [1.632, 9.442, 1.266], [0.94, 5.696, 6.528]], "Si": [[5.06, 2.012, 1.414], [3.255, 2.958, 6.744], [1.17, 5.47, 9.699], [4.128, 2.195, 8.855], [9.134, 6.656, 8.417], [9.025, 4.029, 6.41], [0.804, 9.031, 8.206], [6.405, 5.312, 5.759], [7.847, 2.59, 1.863], [7.539, 0.244, 3.746], [2.032, 7.769, 4.331], [6.025, 0.183, 7.497], [4.731, 4.403, 3.247], [6.213, 6.152, 8.784], [10.133, 9.547, 3.844], [8.376, 8.323, 1.821], [4.949, 9.173, 1.213], [0.52, 1.734, 1.873], [6.952, 5.448, 1.377], [7.429, 8.781, 9.482]]}}, "structure_relaxed_by_dft": {"cubic_cell_side_angstrom": 10.263, "positions_angstrom": {"N": [[9.338, 5.391, 7.364], [4.874, 2.803, 2.865], [8.835, 10.186, 4.769], [0.608, 0.327, 2.71], [7.545, 7.241, 8.758]], "O": [[1.277, 1.26, 0.454], [7.601, 4.118, 5.659], [9.929, 7.917, 7.738], [2.21, 8.683, 7.548], [3.506, 7.829, 4.926], [2.145, 7.965, 2.695], [6.487, 6.725, 5.082], [7.476, 9.52, 2.441], [9.251, 2.12, 1.247], [5.466, 9.174, 6.727], [9.95, 6.224, 9.835], [6.079, 8.999, 0.081], [5.305, 4.406, 4.836], [6.02, 0.125, 4.307], [1.063, 3.066, 2.612], [6.6, 5.185, 10.091], [7.677, 6.866, 1.703], [9.332, 2.599, 7.213], [1.125, 8.747, 9.786], [5.036, 8.17, 2.504], [2.597, 2.065, 8.072], [0.127, 0.244, 7.969], [7.602, 1.86, 3.312], [3.867, 1.972, 5.646], [8.661, 8.88, 0.299], [5.499, 5.453, 2.209], [10.212, 4.179, 5.291], [6.162, 5.376, 7.353], [3.542, 8.637, 0.544], [1.848, 5.996, 8.315], [6.611, 2.091, 0.893], [4.497, 3.389, 7.788], [1.336, 6.346, 4.66], [7.433, 9.983, 8.35], [2.358, 4.108, 6.094], [9.65, 8.283, 2.827], [4.656, 0.435, 1.595], [2.268, 6.115, 0.477], [4.985, 0.849, 8.556], [4.141, 2.546, 0.132], [0.982, 8.926, 4.846], [3.272, 5.106, 3.198], [4.797, 6.809, 9.084], [7.789, 4.207, 1.996], [6.748, 1.311, 6.557], [0.935, 3.889, 9.65]], "Sc": [[3.548, 6.754, 1.902], [8.76, 0.714, 6.755], [0.687, 2.106, 8.968], [1.511, 4.288, 4.042], [3.01, 7.593, 9.023], [5.617, 2.085, 4.817], [5.355, 8.387, 4.865], [1.671, 9.476, 1.244], [0.978, 5.728, 6.541]], "Si": [[5.045, 2.001, 1.406], [3.28, 2.979, 6.732], [1.157, 5.475, 9.729], [4.136, 2.19, 8.838], [9.138, 6.64, 8.454], [9.053, 4.037, 6.428], [0.79, 9.024, 8.212], [6.429, 5.285, 5.757], [7.83, 2.589, 1.843], [7.534, 0.241, 3.732], [2.03, 7.792, 4.327], [6.026, 0.174, 7.487], [4.735, 4.406, 3.26], [6.206, 6.143, 8.782], [10.144, 9.574, 3.832], [8.394, 8.32, 1.822], [4.952, 9.154, 1.23], [0.505, 1.762, 1.856], [6.946, 5.456, 1.39], [7.429, 8.771, 9.492]]}}, "run_times": ["a learned potential's quench at 7 K/ps in LAMMPS, 4 melts to a run, 4 runs (400 atoms): 3,263 to 3,825 s each on 4 vCPUs (AMD EPYC).", "a learned potential's quench of 6 small cells in LAMMPS (80 atoms): 218 s on 4 vCPUs (AMD EPYC).", "r²SCAN relaxation, 6 runs (80 atoms): 21 to 178 s each on 16 vCPUs (AMD EPYC, Intel Xeon).", "r²SCAN single point, 6 runs (80 atoms): 6 to 24 s each on 16 vCPUs (AMD EPYC, Intel Xeon).", "HSE06 single point, 6 runs (80 atoms): 14 to 49 s each on 16 vCPUs (AMD EPYC, Intel Xeon)."]}